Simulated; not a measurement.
{"property": "how strain changes a point defect's energies", "host": "polar Hf0.5Zr0.5O2 with its cations ordered", "formula": "HfZrO4", "defect": "Ta on a site of Hf paired with a vacancy of Zr", "symbol": "Ta_Hf–v_Zr", "method": "Plane-wave PAW DFT, in a supercell of 144 sites with one k-point away from Γ, Gaussian smearing of 0.01 eV and no symmetry, at 0 K and without vibrations, dispersion or spin–orbit coupling. Each charge starts from its own lowest site, structure and spin, which a search of many sites, rebonded shapes and random moves had found in r²SCAN and HSE06, without strain and with an older build. HSE06 relaxed the atoms to 0.005 eV/Å without strain, and to 0.01 at each strain of the series. DD-r²SCAN and r²SCAN each moved the atoms again, without strain. Each method has its own lattice and elastic constants, and its cutoff's middle is 510 eV in HSE06, 570 eV in DD-r²SCAN and 570 eV in r²SCAN. DD-r²SCAN is a dielectric-dependent global hybrid on r²SCAN, whose 20.5% of exact exchange is the inverse of r²SCAN's optical permittivity. Each relaxed cell was searched for lower electronic states, with an open shell's net spin held. A strained one starts from the unstrained structure and magnetic order, so another form may come lower under strain. Dipoles come from the stress less the perfect supercell's, averaged over the defect's own symmetry. Charged formation energies have Kumagai and Oba's correction, with r²SCAN's static permittivity and its slope in the strain. Their dipoles take the band edge's own slope, in place of the program's estimated offset.", "known_error": "Against measurements, and as a share of their mean size, HSE06 missed the volumes of 12 dopants in Si, Ge, GaAs and diamond by 20% on average, the pressure shifts of 16 levels in Si, Ge, GaAs and InP by 19%, and the traceless dipoles of 6 defects in Si and diamond by 26%, with every clear sign right. Most of those levels' shifts are largely the band's own. No other host was checked, and so no oxide or nitride.", "definitions": "Strain and stress are positive in tension. The conventional cell's a lies along x and its b in the plane of x and y, and tensors are listed as xx, yy, zz, yz, xz and xy. The elastic dipole is minus the formation energy's slope in the strain, with the atoms' chemical potentials fixed. The relaxation volume is that energy's slope in the pressure, where 1 Å³ is 6.24 meV/GPa. It's the crystal's change of volume at a fixed number of sites. An atom's listed neighbours are only its nearest, and may leave out bonds that are over about a tenth longer. So these volumes and the series leave out the new site that a vacancy's atom may take elsewhere, which its formation volume and enthalpy would include. A charged defect's values depend on where its electrons go, and have the Fermi level tied to the valence band's top unless they name the conduction band. Where a strain splits either edge, dipoles and slopes take its mean, while the series takes the highest valence state and the lowest conduction one. Under biaxial strain the crystal is a film on the named plane with a free face, and under uniaxial stress a bar along the named direction with free sides, both by linear elasticity. The values hold only for the printed form and its copies under the host's symmetry. Any form on an unlike site or along an unlike bond wasn't strained, though it can lie close in energy and have slopes of the other sign.", "notes": ["By the search it can also take the charge -7, 0 and +1, at which it wasn't strained.", "All the methods share a supercell and k-point that needn't have the host's symmetry. Where an unpaired electron has nearly equal orbitals to choose from, that can pick one or turn the dipole.", "In HSE06 the correction for the charge's images gives +3 Å³ of the relaxation volume of the charge -4, which is less sure for that."], "host_crystal": {"space_group": "Pc", "a_b_c_Å": {"HSE06": [5.256, 5.046, 5.072], "DD-r²SCAN": [5.242, 5.034, 5.059], "r²SCAN": [5.265, 5.051, 5.078]}, "β_in_HSE06_degrees": 90.2, "volume_per_atom_Å3": {"HSE06": 11.21, "DD-r²SCAN": 11.13, "r²SCAN": 11.25}, "bulk_modulus_GPa": {"HSE06": 215, "DD-r²SCAN": 227, "r²SCAN": 214}, "elastic_constants_in_HSE06_GPa": {"C11": 370, "C12": 141, "C13": 105, "C22": 415, "C23": 132, "C25": 3, "C33": 406, "C35": 3, "C44": 95, "C46": -2, "C55": 88, "C66": 130}, "band_gap_eV": {"HSE06": 5.63, "DD-r²SCAN": 6.36, "r²SCAN": 4.47}, "gap_under_pressure_meV_per_GPa": {"HSE06": 10.9, "DD-r²SCAN": 13.5, "r²SCAN": 13.0}, "dipole_to_add_per_unit_charge_for_the_conduction_band_in_HSE06_eV": [-0.3, 3.6, 4.3, 0.0, 0.6, 0.0]}, "states": [{"charge": -1, "net_spin_μB": 0, "structure_in_HSE06": {"point_group_within_0.1_Å": "1", "in_words": "One Ta has 7 O at 1.89 to 2.29 Å, and lies on a site of Hf, which in the perfect crystal has 7 neighbours at a mean 2.15 Å. One O lies between the sites, with 1 O at 1.45 Å and 1 Hf at 2.12 Å. A site of O, which in the perfect crystal has 3 neighbours at a mean 2.10 Å, is empty, with 1 Hf at 2.19 Å and 1 Zr at 2.29 Å from its middle. A site of Zr, which in the perfect crystal has 7 neighbours at a mean 2.16 Å, is empty, with 6 O at 2.13 to 2.53 Å from its middle. The host's other largest moves are O by 0.46 Å and O by 0.40 Å.", "nearest_atoms_Å": ["Ta -1.86 0.80 2.30", "O 0.30 -0.65 -1.11", "O -1.13 -0.43 -1.16", "O -0.27 -0.17 2.02", "O -1.01 2.16 1.18", "O -2.78 -0.78 1.58", "O -3.26 1.76 3.52", "Hf 0.57 -1.86 -2.83", "O -1.53 -0.12 4.20", "O -0.70 2.16 3.60", "O -3.50 1.76 1.03", "O 1.87 1.85 1.08", "Zr 3.10 -1.91 -0.13", "O -0.86 2.30 -1.62", "O 2.09 1.97 -1.64"]}, "Bader_charges_and_volumes_in_HSE06": "Ta +3.08 e and 9.1 Å³; O -0.66 e and 14.3 Å³; the perfect host's Hf +2.78 e and 9.7 Å³; the perfect host's O -1.38 e and 11.9 Å³; the perfect host's Zr +2.74 e and 9.8 Å³", "elastic_dipole_eV": {"HSE06": [-5.8, 1.7, 10.0, -4.3, 0.7, 1.4], "DD-r²SCAN": [-6.7, 1.0, 10.0, -4.6, 0.5, 1.5], "r²SCAN": [-6.7, 1.1, 9.8, -4.4, 0.7, 1.5]}, "relaxation_volume_Å3": {"HSE06": 1.2, "DD-r²SCAN": 1.0, "r²SCAN": 1.0}, "relaxation_volume_with_the_Fermi_level_at_the_conduction_band_Å3": {"HSE06": -0.5, "DD-r²SCAN": -1.2, "r²SCAN": -1.1}, "slopes_of_the_formation_energy": {"meV_per_%_of_biaxial_strain": {"(0 0 1)": {"HSE06": 100, "DD-r²SCAN": 117, "r²SCAN": 115}}, "meV_per_%_of_strain_under_uniaxial_stress": {"[1 0 0]": {"HSE06": 79, "DD-r²SCAN": 87, "r²SCAN": 87}}}}, {"charge": -3, "net_spin_μB": 0, "structure_in_HSE06": {"point_group_within_0.1_Å": "1", "in_words": "One Ta has 1 O at 1.82 Å and 6 O at 2.03 to 2.23 Å, and lies on a site of Hf, which in the perfect crystal has 7 neighbours at a mean 2.15 Å. A site of Zr, which in the perfect crystal has 7 neighbours at a mean 2.16 Å, is empty, with 7 O at 2.17 to 2.52 Å from its middle. The host's other largest moves are O by 0.39 Å.", "nearest_atoms_Å": ["Ta 0.17 -1.33 1.29", "O -0.76 0.18 0.88", "O 1.86 -0.41 0.65", "O -1.16 -2.31 2.50", "O 0.64 -0.43 3.07", "O 1.14 -2.67 0.02", "O 0.79 -0.45 -2.08", "O 1.41 -2.71 2.50", "O -1.39 -2.32 0.02", "O 1.36 2.38 0.04", "O -2.02 0.22 -2.16", "O -1.47 2.76 0.08", "O -1.40 2.88 -2.68", "O 1.57 2.52 -2.68"]}, "Bader_charges_and_volumes_in_HSE06": "Ta +3.06 e and 9.0 Å³", "elastic_dipole_eV": {"HSE06": [1.1, 12.6, 12.9, 0.8, -1.6, -0.4], "DD-r²SCAN": [0.8, 12.5, 13.2, 0.6, -1.9, -0.3], "r²SCAN": [0.3, 11.4, 12.6, 0.5, -1.8, -0.3]}, "relaxation_volume_Å3": {"HSE06": 6.2, "DD-r²SCAN": 6.1, "r²SCAN": 5.9}, "relaxation_volume_with_the_Fermi_level_at_the_conduction_band_Å3": {"HSE06": 1.0, "DD-r²SCAN": -0.4, "r²SCAN": -0.4}, "slopes_of_the_formation_energy": {"meV_per_%_of_biaxial_strain": {"(0 0 1)": {"HSE06": -62, "DD-r²SCAN": -54, "r²SCAN": -41}}, "meV_per_%_of_strain_under_uniaxial_stress": {"[1 0 0]": {"HSE06": 47, "DD-r²SCAN": 53, "r²SCAN": 53}}}}, {"charge": -4, "net_spin_μB": 1, "structure_in_HSE06": {"point_group_within_0.04_Å": "1", "in_words": "One Ta has 1 O at 1.86 Å, 5 O at 2.04 to 2.26 Å and 1 O at 2.45 Å, and lies 0.16 Å from a site of Hf, which in the perfect crystal has 7 neighbours at a mean 2.15 Å. A site of Zr, which in the perfect crystal has 7 neighbours at a mean 2.16 Å, is empty, with 7 O at 2.19 to 2.55 Å from its middle. The host's other largest moves are O by 0.48 Å. The largest moments, in μB, are 0.69 on Ta.", "nearest_atoms_Å": ["Ta 0.22 -1.32 -1.21", "O 0.68 -0.52 0.40", "O -0.75 0.24 -2.10", "O 1.85 -0.30 -2.12", "O 1.17 -2.70 -2.56", "O -1.25 -2.39 -0.08", "O 1.36 -2.87 -0.04", "O 1.31 2.37 2.53", "O -2.10 0.25 0.41", "O -1.53 2.79 2.57", "O -1.45 2.87 -0.18", "O -1.47 -2.40 -2.61", "O 1.51 2.49 -0.19", "O -0.78 0.34 3.50"]}, "Bader_charges_and_volumes_in_HSE06": "Ta +2.64 e and 10.6 Å³", "elastic_dipole_eV": {"HSE06": [2.3, 17.8, 17.6, -0.7, -2.9, -0.2], "DD-r²SCAN": [2.4, 18.1, 18.1, -1.2, -3.3, -0.3], "r²SCAN": [1.6, 16.4, 17.2, -1.0, -3.2, -0.2]}, "relaxation_volume_Å3": {"HSE06": 8.9, "DD-r²SCAN": 8.9, "r²SCAN": 8.5}, "relaxation_volume_with_the_Fermi_level_at_the_conduction_band_Å3": {"HSE06": 1.9, "DD-r²SCAN": 0.2, "r²SCAN": 0.2}, "slopes_of_the_formation_energy": {"meV_per_%_of_biaxial_strain": {"(0 0 1)": {"HSE06": -99, "DD-r²SCAN": -96, "r²SCAN": -76}}, "meV_per_%_of_strain_under_uniaxial_stress": {"[1 0 0]": {"HSE06": 58, "DD-r²SCAN": 62, "r²SCAN": 64}}}}], "levels": [{"transition": "(-1/-3)", "notes": ["These charges' lowest forms are different centres, on unlike sites, along unlike axes or with their parts exchanged. So this level and its shifts hold only if the defect can move from one to the other."], "above_the_valence_band_eV": {"HSE06": 1.82, "DD-r²SCAN": 2.11, "r²SCAN": 0.95}, "growth_of_its_distance_from_the_valence_band_meV_per_GPa": {"HSE06": 16, "DD-r²SCAN": 16, "r²SCAN": 15}, "growth_of_its_distance_from_the_conduction_band_meV_per_GPa": {"HSE06": -5, "DD-r²SCAN": -2, "r²SCAN": -2}}, {"transition": "(-3/-4)", "notes": ["These charges' lowest forms are different centres, on unlike sites, along unlike axes or with their parts exchanged. So this level and its shifts hold only if the defect can move from one to the other."], "above_the_valence_band_eV": {"HSE06": 5.22, "DD-r²SCAN": 5.56, "r²SCAN": 4.43}, "growth_of_its_distance_from_the_valence_band_meV_per_GPa": {"HSE06": 17, "DD-r²SCAN": 17, "r²SCAN": 16}, "growth_of_its_distance_from_the_conduction_band_meV_per_GPa": {"HSE06": -6, "DD-r²SCAN": -4, "r²SCAN": -3}}], "agreement_of_the_methods": "Each of the defect's volumes and slopes has 3 methods. Of the 16 that aren't close to zero, they differ on the sign of 1 (the volume of the charge -3 at the conduction band), and their range is a median 18% of the largest size. They agree on the order of the charges' volumes.", "series_in_HSE06": {"hydrostatic_pressure": {"volume_change_%": [-1.5, 0.0, 1.5], "pressure_GPa": [3.38, 0.0, -3.06], "band_gap_eV": [5.668, 5.627, 5.598], "charge_-1": {"change_in_formation_energy_meV": [15, 0, -33], "mean_distance_from_Ta_to_its_4_nearest_O_Å": [1.972, 1.974, 1.975], "mean_distance_from_an_empty_site_of_Zr_to_its_neighbours_less_any_that_has_left_its_site_Å": [2.346, 2.375, 2.405]}, "charge_-3": {"change_in_formation_energy_meV": [118, 0, -125], "mean_distance_from_Ta_to_its_2_nearest_O_Å": [1.922, 1.927, 1.933], "mean_distance_from_an_empty_site_of_Zr_to_its_neighbours_Å": [2.347, 2.374, 2.401]}, "charge_-4": {"change_in_formation_energy_meV": [164, 0, -171], "mean_distance_from_Ta_to_its_2_nearest_O_Å": [1.947, 1.949, 1.951], "mean_distance_from_an_empty_site_of_Zr_to_its_neighbours_Å": [2.36, 2.38, 2.402]}, "(-1/-3)_between_different_centres_above_the_valence_band_eV": [1.871, 1.819, 1.773], "(-3/-4)_between_different_centres_above_the_valence_band_eV": [5.271, 5.224, 5.179]}, "biaxial_strain_on_(0 0 1)": {"strain_%": [-2.0, -1.0, 0.0, 1.0, 2.0], "stress_GPa": [-10.21, -4.89, 0.0, 4.36, 8.01], "volume_change_per_unit_strain": 1.42, "band_gap_eV": [5.648, 5.638, 5.627, 5.625, 5.643], "rise_of_the_valence_top_beyond_its_mean_slope_meV": [0, -1, 0, -4, -19], "charge_-1": {"change_in_formation_energy_meV": [-312, -126, 0, 77, 116], "mean_distance_from_Ta_to_its_4_nearest_O_Å": [1.961, 1.968, 1.974, 1.978, 1.979], "mean_distance_from_an_empty_site_of_Zr_to_its_neighbours_less_any_that_has_left_its_site_Å": [2.331, 2.352, 2.375, 2.399, 2.425]}, "charge_-3": {"change_in_formation_energy_meV": [-5, 31, 0, -78, -192], "mean_distance_from_Ta_to_its_2_nearest_O_Å": [1.91, 1.918, 1.927, 1.936, 1.94], "mean_distance_from_an_empty_site_of_Zr_to_its_neighbours_Å": [2.329, 2.351, 2.374, 2.398, 2.423]}, "charge_-4": {"change_in_formation_energy_meV": [50, 65, 0, -109, -232], "mean_distance_from_Ta_to_its_2_nearest_O_Å": [1.945, 1.948, 1.949, 1.951, 1.951], "mean_distance_from_an_empty_site_of_Zr_to_its_neighbours_Å": [2.346, 2.362, 2.38, 2.4, 2.42]}, "(-1/-3)_between_different_centres_above_the_valence_band_eV": [1.972, 1.897, 1.819, 1.741, 1.665], "(-3/-4)_between_different_centres_above_the_valence_band_eV": [5.279, 5.258, 5.224, 5.194, 5.185]}, "uniaxial_stress_along_[1 0 0]": {"strain_%": [-1.0, 0.0, 1.0], "stress_GPa": [-3.24, 0.0, 2.98], "volume_change_per_unit_strain": 0.55, "band_gap_eV": [5.607, 5.627, 5.648], "charge_-1": {"change_in_formation_energy_meV": [-88, 0, 70], "mean_distance_from_Ta_to_its_4_nearest_O_Å": [1.976, 1.974, 1.972], "mean_distance_from_an_empty_site_of_Zr_to_its_neighbours_less_any_that_has_left_its_site_Å": [2.364, 2.375, 2.387]}, "charge_-3": {"change_in_formation_energy_meV": [-56, 0, 38], "mean_distance_from_Ta_to_its_2_nearest_O_Å": [1.923, 1.927, 1.932], "mean_distance_from_an_empty_site_of_Zr_to_its_neighbours_Å": [2.366, 2.374, 2.382]}, "charge_-4": {"change_in_formation_energy_meV": [-69, 0, 50], "mean_distance_from_Ta_to_its_2_nearest_O_Å": [1.951, 1.949, 1.947], "mean_distance_from_an_empty_site_of_Zr_to_its_neighbours_Å": [2.373, 2.38, 2.388]}, "(-1/-3)_between_different_centres_above_the_valence_band_eV": [1.835, 1.819, 1.803], "(-3/-4)_between_different_centres_above_the_valence_band_eV": [5.211, 5.224, 5.236]}}, "run_times": ["HSE06 relaxation and search for lower states of the perfect supercell, in the DFT code (144 atoms): 38 s on one H100.", "HSE06 relaxation and search for lower states, in the DFT code, 3 runs (143 atoms): 40 to 51 s each on one H100.", "HSE06 relaxations and searches for lower states under strain of the perfect supercell, in the DFT code, 2 runs (144 atoms): 71 to 140 s each on one H200.", "HSE06 relaxations and searches for lower states under strain of the perfect supercell, in the DFT code (144 atoms): 72 s on one H100.", "HSE06 relaxations and searches for lower states under strain, in the DFT code, 3 runs (143 atoms): 266 to 344 s each on one H100.", "DD-r²SCAN relaxation and search for lower states of the perfect supercell, in the DFT code (144 atoms): 51 s on one H100.", "DD-r²SCAN relaxation and search for lower states, in the DFT code, 3 runs (143 atoms): 52 to 61 s each on one H100.", "r²SCAN relaxation and search for lower states of the perfect supercell, in the DFT code (144 atoms): 185 s on 8 vCPUs (AMD EPYC).", "r²SCAN relaxation and search for lower states, in the DFT code, 3 runs (143 atoms): 319 to 397 s each on 8 vCPUs (AMD EPYC 9755)."]}